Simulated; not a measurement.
{"series": "A monolayer of NbOBr₂, of NbOI₂'s type", "what_changes": "the density of added electrons", "about": "These values are gathered from the members' own records, and the series may have further members that aren't given here. A pair of members is compared in the methods that have both. The methods disagree on it if two put it in opposite orders, each by more than any stated margin, and it's otherwise too close to tell if one is within that margin. Signs are counted likewise. A percentage is null where the mean size is within the margin. Agreement between methods doesn't show that they're right.", "quantities": [{"quantity": "the energy of the top of the reversal over the polar form, in meV per cell", "methods_and_checks": ["Plane-wave PAW DFT in VASP, for free-standing layers with static nuclei, each in its method's own structure. Each layer's type of structure is assumed, and it may never have been made in that form. The top of the reversal is the highest point of the path by which every cell reverses at once, with the lattice held and with no field or carriers. The response to carriers wasn't checked against measurements in these layers. The atoms are held."], "members": [{"member": "−10×10¹³ electrons/cm²", "r²SCAN+rVV10": 20.01, "PBEsol": 13.94}, {"member": "−3×10¹³ electrons/cm²", "r²SCAN+rVV10": 17.48, "PBEsol": 12.09}, {"member": "−1×10¹³ electrons/cm²", "r²SCAN+rVV10": 16.72, "PBEsol": 11.51}, {"member": "0×10¹³ electrons/cm²", "r²SCAN+rVV10": 16.33, "PBEsol": 11.21}, {"member": "+1×10¹³ electrons/cm²", "r²SCAN+rVV10": 13.56, "PBEsol": 8.87}, {"member": "+3×10¹³ electrons/cm²", "r²SCAN+rVV10": 8.09, "PBEsol": 4.19}], "agreement": {"margin": 0.05, "PBEsol against r²SCAN+rVV10": {"on_each_member's_sign": {"agree": 6, "disagree": 0}, "on_each_pair's_order": {"agree": 15, "disagree": 0}, "mean_difference": -5.06, "mean_absolute_difference_as_percent_of_the_mean_size": 33.0, "mean_absolute_difference_in_changes_between_members_as_percent_of_their_mean_size": 18.2}}}]}